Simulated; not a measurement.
{"formula": "GdAcV2O8", "space_group": "I-4m2", "property": "orbital make-up of the electronic states", "method": {"name": "r²SCAN, with Löwdin's projections of the states", "program": "our DFT code", "known_error": "In our tests on 61 crystals, our DFT code and VASP agreed within 0.05 eV on a centre and 1 point on a share nine times in ten, but another choice of orbitals often changes a share by 10 to 60% of itself, and typically moves a centre by 0.1 eV, or by 0.3 for an early metal's d and 0.7 for a metal's p."}, "notes": ["Our DFT code projects the states on free atoms' orbitals, made orthogonal by Löwdin's method, and our own script averages over energy, so counts and shares are approximate.", "A shell's centre is the mean energy of the middle 80% of its filled states, over all its element's atoms, and its marks are the means around their 10% and 90% points. Its count includes its share of the bonds, so a formally empty shell has one too.", "What a shell has below the lowest energy that is counted, as in the 2s bands of N, O and F, is left out, so its count can be short.", "r²SCAN puts Gd's filled 4f states about 3 eV too high, and its empty ones too low.", "Energies are from the valence-band top, and states are counted down to −12 eV. A shell may have gaps between its marks, so its centre is a mean and needn't be a level. Weight in a distant band can pull a mark far out, and the centre too.", "The shares of the highest filled and the lowest empty state are means over any states that are degenerate with them. Those within 0.3 eV can differ, since a flatter band nearby can outweigh that state.", "The rest of the states lies in shells that aren't named, such as most elements' outer s, or in no orbital, as between the atoms. Most metals' empty p shells aren't projected on, so their neighbours' counts and shares take in part of that weight.", "The d shells of Gd and Ac are wide enough to take in part of the neighbours' states, so their weight in the filled states can be too high.", "The f shell of Ac is empty in the free atom, so its count is mixed in from other states, and its weight in the filled states depends much on the projection.", "These states are calculated without spin–orbit coupling, which would split Gd 4f.", "The remaining notes are on the crystal's structure and ground state.", "In a wide-gap oxide of Ti, V, Nb, Ta, Mo or W, the gap in r²SCAN is typically 0 to 15% below the measured edge of absorption, by our tests.", "r²SCAN can choose the wrong magnetic order, or give one to a crystal that really has none."], "caution": "The crystal's structure or ground state is in some doubt; see the notes after the results.", "values": {"filled_shells": {"Gd 5d": {"electrons_per_atom": 1.1, "centre_eV": -2.42, "lower_mark_eV": -3.5, "upper_mark_eV": -1.0}, "Gd 4f": {"electrons_per_atom": 7.1, "centre_eV": -2.5, "lower_mark_eV": -2.9, "upper_mark_eV": -2.0}, "Ac 6d": {"electrons_per_atom": 1.0, "centre_eV": -2.42, "lower_mark_eV": -3.6, "upper_mark_eV": -0.9}, "Ac 5f": {"electrons_per_atom": 0.4, "centre_eV": -1.73, "lower_mark_eV": -3.2, "upper_mark_eV": -0.5}, "V 3d": {"electrons_per_atom": 2.9, "centre_eV": -2.88, "lower_mark_eV": -3.6, "upper_mark_eV": -1.9}, "O 2p": {"electrons_per_atom": 4.8, "centre_eV": -1.84, "lower_mark_eV": -3.4, "upper_mark_eV": -0.4}}, "shares_within_0.3_eV_of_the_valence_band_top_percent": {"O 2p": 95, "Gd 4f": 1, "Ac 5f": 1, "the rest": 2}, "shares_within_0.3_eV_of_the_conduction_band_bottom_percent": {"V 3d": 67, "O 2p": 12, "Gd 5d": 11, "Ac 6d": 8, "Ac 5f": 1, "the rest": 1}, "shares_of_the_highest_filled_state_percent": {"O 2p": 95, "Gd 4f": 1, "V 3d": 1, "the rest": 3}, "shares_of_the_lowest_empty_state_percent": {"V 3d": 68, "Gd 5d": 15, "Ac 6d": 10, "O 2p": 7}, "other_spins_edge_below_the_valence_band_top_eV": 0.02, "other_spins_edge_above_the_conduction_band_bottom_eV": 0.07, "top_and_bottom_have_opposite_spins": false}, "structure": {"cell": {"a": 7.44, "c": 6.522}, "sites": [["Gd", "2a", 0, 0, 0], ["Ac", "2c", 0, 0.5, 0.25], ["V", "2b", 0, 0, 0.5], ["V", "2d", 0, 0.5, 0.75], ["O", "8i", 0.172, 0, 0.6736], ["O", "8i", 0.3167, 0, 0.0902]], "relaxed_in": "r²SCAN", "starting_structure": "a guess, made by putting other elements into another crystal's structure, and relaxing or resizing it with learned potentials"}, "ground_state": {"method": "r²SCAN", "program": "our DFT code", "energy_above_hull_meV_per_atom": 29, "magnetic_order": "ferromagnetic", "kind_of_order_is_decided_in_this_method": false}, "notes_on_the_results": {"notes": ["The remaining notes are on the crystal's structure and ground state.", "The magnetic order is undecided, since the lowest states are too close to rank with confidence."]}, "run_times": {"this_property": ["Our DFT code, r²SCAN single point with density of states (12 atoms, 5×5×5 k-mesh, 12×12×12 k-mesh for the density of states, spin-polarised): 48 s on 16 vCPUs (Intel Xeon)."]}}